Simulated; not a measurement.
{"material": "Immm Sr₂PdO₃(001) on P4₂/nmc ZrO₂(100)", "family": "junctions of semiconductors and insulators", "design": {"substrate": "ZrO2 P4_2/nmc", "film": "Sr2PdO3", "fit": 1}, "method": "One abrupt interface between two stoichiometric slabs in vacuum, at 0 K, with the film strained to the substrate. Each crystal was relaxed beforehand in r²SCAN+rVV10 in VASP. The learned potential PET-MAD ranked its faces and endings, and with D3 chose the arrangement, and but for a ferromagnet set the film's thinning and inner displacements and each slab's far face, which DFT holds as they are. r²SCAN+rVV10 in our DFT code (PAW, 480 eV, dipole correction) relaxed up to 6 Å on each side of the interface, and the same atoms of each slab alone, for up to three pairs of endings. The values are those of the pair with the highest work of separation less what its two cuts cost in the potential. Band edges are those of the unstrained bulk crystals in HSE06, plus any spin–orbit shift from r²SCAN in VASP, lined up by the atoms' potentials in each slab's middle, and followed to the interface along any field there.", "check_against_measurements": {"summary": "The valence offsets were compared with published measurements on 103 pairs, whatever face was measured, and the conduction offsets on 40, many of them derived from measured gaps. They were 0.91 and 0.93 eV off (root mean square). Half of the valence offsets were within 0.38 eV, but 19 missed by over 1 eV, and the worst by 3.9 eV. Sorted afterwards, those with a face that is said to be made neutral by a partly filled plane, or with a warning of a field, did no better than predicting no change, and those with a gap of over 6 eV were about 1.2 eV off. The work and the dipole are unchecked. About a fifth of the library was added after this comparison: most of its magnets, ordered alloys and semimetals, every crystal of over 24 atoms, and those with Pr, Nd or a noble gas.", "properties": {"valence offset": {"bar": "missed, with a mean error in a change of 0.92 eV, against a bar of 0.35 and 1.76 for predicting no change", "least_change_taken_as_resolved": "0.95 eV"}, "conduction offset": {"bar": "missed, with a mean error in a change of 0.70 eV, against a bar of 0.35 and 1.42 for predicting no change", "least_change_taken_as_resolved": "0.95 eV"}}}, "known_limit": "Our DFT code often warns that a k-mesh, which is shifted off Γ, lacks the crystal's symmetry. For 107 bulk crystals with that warning, the HSE06 gaps were within 0.1 eV of VASP's. Its effect on the slabs is untested.", "warnings": ["Nothing tests whether the two crystals would react, or whether this interface could be grown. Other faces, endings or oxygen contents can give very different values."], "substrate": {"formula": "ZrO2", "space_group": "P4_2/nmc", "lattice_lengths_A": [3.596, 3.596, 5.201], "face": "(100)", "cells_in_the_ending": 1, "outer_planes_before_relaxing": "ZrO₂, ZrO₂ at 1.8 Å", "hse06_gap_eV": 5.69, "spin_orbit_coupling_included": true, "bare_ionisation_energy_eV": 7.11, "bare_electron_affinity_eV": 1.42}, "film": {"formula": "Sr2PdO3", "space_group": "Immm", "lattice_lengths_A": [3.518, 3.992, 12.779], "face": "(001)", "cells_in_the_ending": 1, "outer_planes_before_relaxing": "SrO, PdO at 2.0 Å", "hse06_gap_eV": 2.03, "spin_orbit_coupling_included": true, "bare_ionisation_energy_eV": 3.87, "bare_electron_affinity_eV": 1.84}, "fit": "4 cells of Sr₂PdO₃(001) on 3 of ZrO₂(100), with [100] along [010], in 56.1 Å² and 195 atoms; the film is strained by +2.2% and −2.3% in the plane and +0.3% along its normal", "values": {"valence_offset_eV": 0.95, "conduction_offset_eV": -2.72, "work_of_separation_J_per_m2": 1.84, "shortest_distance_across_A": 2.07, "interface_dipole_eV": -2.29, "alignment": "straddling (type I), with the lower conduction edge in Sr₂PdO₃ and the higher valence edge in Sr₂PdO₃"}, "standard_errors": {}, "definitions": {"valence_offset_eV": "The film's valence edge less the substrate's.", "conduction_offset_eV": "The film's conduction edge less the substrate's.", "work_of_separation_J_per_m2": "The energy to part the interface into two relaxed slabs, with the film still strained.", "shortest_distance_across_A": "The shortest distance between an atom of the substrate and one of the film.", "interface_dipole_eV": "How far joining raises the film's levels against the substrate's, from where a common vacuum level puts them."}, "search": ["the learned potential PET-MAD, with D3's dispersion, relaxed 32 placings, and has a work of separation of 1.91 J/m² for this one", "ZrO₂ ends, before relaxing and in one cell of its face, in ZrO₂, ZrO₂ at 1.8 Å", "Sr₂PdO₃ ends, before relaxing and in one cell of its face, in SrO, PdO at 2.0 Å"], "other_endings": [], "bonding": "shortest distance across 2.07 Å (O–Zr, the film's atom first); contacts within 1.17 times their covalent radii and 0.7 Å of both atoms' shortest: O–Zr 5.3 per nm² at 2.07–2.35 Å, Sr–O 10.7 per nm² at 2.36–2.65 Å", "structure": {"cell_A": [[3.596, 0.0, 0.0], [0.0, 15.604, 0.0], [0.0, 0.0, 57.6]], "symbols": "Zr O O Zr O O Zr O O Zr O O Zr O O Zr O O Zr O O Zr O O Zr O O Zr O O Zr O O Zr O O Zr O O Zr O O Zr O O Zr O O Zr O O Zr O O Zr O O Zr O O Zr O O Zr O O Zr O O Zr O O Zr O O Zr O O Zr O O Zr O O Zr O O Zr O O Zr O O Zr O O Zr O O O Sr Pd O Sr O O Sr Pd O Sr O O Sr Pd O Sr O O Sr Pd O Sr O O Sr Pd O Sr O O Sr Pd O Sr O O Sr Pd O Sr O O Sr Pd O Sr O O Sr Pd O Sr O O Sr Pd O Sr O O Sr Pd O Sr O O Sr Pd O Sr O O Sr Pd O Sr O O Sr Pd O Sr O O Sr Pd O Sr O O Sr Pd O Sr O", "substrate_atoms": 99, "positions_from_the_learned_potential_A": [[3.6, 2.11, 7.34], [1.8, 0.98, 7.0], [1.8, 3.43, 7.05], [1.8, 15.16, 8.6], [0.0, 0.75, 8.86], [3.59, 3.39, 8.89], [0.0, 2.55, 10.83], [1.8, 1.6, 10.82], [1.8, 4.19, 10.67], [1.8, 0.0, 12.51], [0.0, 1.04, 12.51], [0.0, 3.64, 12.51], [0.0, 2.6, 14.31], [1.8, 1.56, 14.31], [1.8, 4.16, 14.31], [1.8, 0.0, 16.11], [0.0, 1.04, 16.11], [0.0, 3.64, 16.11], [0.0, 2.6, 17.9], [1.8, 1.56, 17.9], [1.8, 4.16, 17.9], [1.8, 0.0, 19.7], [0.0, 1.04, 19.7], [0.0, 3.64, 19.7], [0.0, 2.55, 21.43], [1.8, 1.59, 21.44], [1.79, 4.18, 21.47], [1.8, 15.4, 23.63], [3.59, 0.94, 23.46], [3.58, 3.59, 23.24], [3.59, 2.56, 24.97], [1.79, 1.38, 25.25], [1.78, 3.9, 25.03], [3.6, 7.31, 7.34], [1.8, 6.18, 7.0], [1.8, 8.63, 7.05], [1.8, 4.76, 8.6], [0.0, 5.95, 8.86], [3.59, 8.59, 8.89], [0.0, 7.75, 10.83], [1.8, 6.8, 10.82], [1.8, 9.39, 10.67], [1.8, 5.2, 12.51], [0.0, 6.24, 12.51], [0.0, 8.84, 12.51], [0.0, 7.8, 14.31], [1.8, 6.76, 14.31], [1.8, 9.36, 14.31], [1.8, 5.2, 16.11], [0.0, 6.24, 16.11], [0.0, 8.84, 16.11], [0.0, 7.8, 17.9], [1.8, 6.76, 17.9], [1.8, 9.36, 17.9], [1.8, 5.2, 19.7], [0.0, 6.24, 19.7], [0.0, 8.84, 19.7], [0.0, 7.76, 21.43], [1.8, 6.77, 21.45], [1.8, 9.36, 21.47], [1.79, 5.08, 23.35], [3.59, 6.17, 23.26], [0.0, 8.8, 23.23], [0.0, 7.61, 24.95], [1.8, 6.48, 25.03], [1.8, 8.98, 25.02], [3.6, 12.51, 7.34], [1.8, 11.38, 7.0], [1.8, 13.83, 7.05], [1.8, 9.96, 8.6], [0.0, 11.15, 8.86], [3.59, 13.79, 8.89], [0.0, 12.95, 10.83], [1.8, 12.0, 10.82], [1.8, 14.59, 10.67], [1.8, 10.4, 12.51], [0.0, 11.44, 12.51], [0.0, 14.04, 12.51], [0.0, 13.0, 14.31], [1.8, 11.96, 14.31], [1.8, 14.56, 14.31], [1.8, 10.4, 16.11], [0.0, 11.44, 16.11], [0.0, 14.04, 16.11], [0.0, 13.0, 17.9], [1.8, 11.96, 17.9], [1.8, 14.56, 17.9], [1.8, 10.4, 19.7], [0.0, 11.44, 19.7], [0.0, 14.04, 19.7], [0.01, 13.02, 21.48], [1.8, 12.0, 21.46], [1.8, 14.62, 21.58], [1.81, 10.19, 23.36], [0.01, 11.35, 23.28], [0.0, 13.95, 23.37], [0.02, 12.62, 24.95], [1.82, 11.56, 25.06], [1.8, 14.08, 25.23], [1.85, 5.71, 50.6], [3.58, 7.66, 50.45], [1.86, 5.7, 48.56], [1.62, 3.76, 48.59], [3.57, 3.76, 46.67], [1.83, 5.71, 46.49], [0.0, 3.76, 44.21], [1.8, 5.71, 44.03], [0.0, 3.76, 42.15], [0.0, 5.71, 42.15], [1.8, 5.71, 40.27], [0.0, 3.76, 40.09], [1.8, 5.71, 37.8], [0.0, 7.66, 37.63], [1.8, 5.71, 35.74], [1.8, 3.76, 35.74], [0.0, 3.76, 33.86], [1.8, 5.71, 33.69], [0.0, 7.65, 31.18], [1.78, 5.75, 31.07], [0.0, 7.65, 29.08], [3.26, 5.67, 28.92], [1.63, 5.33, 27.13], [3.59, 7.68, 27.0], [1.85, 1.81, 50.6], [3.58, 3.75, 50.45], [1.86, 1.8, 48.56], [1.62, 15.46, 48.59], [3.57, 15.46, 46.67], [1.83, 1.8, 46.49], [0.0, 15.46, 44.21], [1.8, 1.81, 44.03], [0.0, 15.46, 42.15], [0.0, 1.81, 42.15], [1.8, 1.81, 40.27], [0.0, 15.46, 40.09], [1.8, 1.81, 37.8], [0.0, 3.76, 37.63], [1.8, 1.81, 35.74], [1.8, 15.46, 35.74], [0.0, 15.46, 33.86], [1.8, 1.81, 33.69], [3.58, 3.93, 31.31], [1.95, 1.83, 31.32], [3.57, 3.72, 29.26], [0.25, 1.81, 29.65], [1.82, 1.57, 27.68], [3.58, 3.31, 27.14], [1.85, 13.51, 50.6], [3.58, 15.46, 50.45], [1.86, 13.51, 48.56], [1.62, 11.56, 48.59], [3.57, 11.56, 46.67], [1.83, 13.51, 46.49], [0.0, 11.56, 44.21], [1.8, 13.51, 44.03], [0.0, 11.56, 42.15], [0.0, 13.51, 42.15], [1.8, 13.51, 40.27], [0.0, 11.56, 40.09], [1.8, 13.51, 37.8], [0.0, 15.46, 37.63], [1.8, 13.51, 35.74], [1.8, 11.56, 35.74], [0.0, 11.56, 33.86], [1.8, 13.51, 33.69], [3.6, 15.45, 31.56], [1.65, 13.48, 31.32], [0.0, 15.46, 29.54], [3.33, 13.51, 29.63], [1.78, 13.75, 27.64], [0.0, 15.47, 27.57], [1.85, 9.61, 50.6], [3.58, 11.56, 50.45], [1.86, 9.61, 48.56], [1.62, 7.66, 48.59], [3.57, 7.66, 46.67], [1.83, 9.61, 46.49], [0.0, 7.66, 44.21], [1.8, 9.61, 44.03], [0.0, 7.66, 42.15], [0.0, 9.61, 42.15], [1.8, 9.61, 40.27], [0.0, 7.66, 40.09], [1.8, 9.61, 37.8], [0.0, 11.56, 37.63], [1.8, 9.61, 35.74], [1.8, 7.66, 35.74], [0.0, 7.66, 33.86], [1.8, 9.61, 33.69], [0.02, 11.39, 31.32], [1.83, 9.56, 31.08], [0.03, 11.6, 29.27], [0.35, 9.64, 28.96], [1.98, 9.95, 27.16], [0.03, 11.98, 27.15]], "relaxed_positions_A": [[3.6, 2.11, 7.34], [1.8, 0.98, 7.0], [1.8, 3.43, 7.05], [1.8, 15.16, 8.6], [0.0, 0.75, 8.86], [3.59, 3.39, 8.89], [0.0, 2.55, 10.83], [1.8, 1.6, 10.82], [1.8, 4.19, 10.67], [1.8, 0.0, 12.51], [0.0, 1.04, 12.51], [0.0, 3.64, 12.51], [0.0, 2.6, 14.31], [1.8, 1.56, 14.31], [1.8, 4.16, 14.31], [1.8, 0.0, 16.11], [0.0, 1.04, 16.11], [0.0, 3.64, 16.11], [0.0, 2.6, 17.9], [1.8, 1.56, 17.9], [1.8, 4.16, 17.9], [1.8, 0.0, 19.7], [0.0, 1.04, 19.7], [0.0, 3.64, 19.7], [0.0, 2.55, 21.42], [1.8, 1.58, 21.45], [1.79, 4.16, 21.48], [1.8, 15.39, 23.62], [3.59, 0.94, 23.45], [3.58, 3.59, 23.24], [3.59, 2.54, 24.95], [1.79, 1.36, 25.25], [1.78, 3.88, 25.04], [3.6, 7.31, 7.34], [1.8, 6.18, 7.0], [1.8, 8.63, 7.05], [1.8, 4.76, 8.6], [0.0, 5.95, 8.86], [3.59, 8.59, 8.89], [0.0, 7.75, 10.83], [1.8, 6.8, 10.82], [1.8, 9.39, 10.67], [1.8, 5.2, 12.51], [0.0, 6.24, 12.51], [0.0, 8.84, 12.51], [0.0, 7.8, 14.31], [1.8, 6.76, 14.31], [1.8, 9.36, 14.31], [1.8, 5.2, 16.11], [0.0, 6.24, 16.11], [0.0, 8.84, 16.11], [0.0, 7.8, 17.9], [1.8, 6.76, 17.9], [1.8, 9.36, 17.9], [1.8, 5.2, 19.7], [0.0, 6.24, 19.7], [0.0, 8.84, 19.7], [-0.0, 7.76, 21.43], [1.8, 6.75, 21.46], [1.8, 9.34, 21.47], [1.79, 5.07, 23.35], [3.59, 6.17, 23.27], [0.0, 8.8, 23.25], [-0.0, 7.6, 24.95], [1.8, 6.47, 25.05], [1.8, 8.97, 25.03], [3.6, 12.51, 7.34], [1.8, 11.38, 7.0], [1.8, 13.83, 7.05], [1.8, 9.96, 8.6], [0.0, 11.15, 8.86], [3.59, 13.79, 8.89], [0.0, 12.95, 10.83], [1.8, 12.0, 10.82], [1.8, 14.59, 10.67], [1.8, 10.4, 12.51], [0.0, 11.44, 12.51], [0.0, 14.04, 12.51], [0.0, 13.0, 14.31], [1.8, 11.96, 14.31], [1.8, 14.56, 14.31], [1.8, 10.4, 16.11], [0.0, 11.44, 16.11], [0.0, 14.04, 16.11], [0.0, 13.0, 17.9], [1.8, 11.96, 17.9], [1.8, 14.56, 17.9], [1.8, 10.4, 19.7], [0.0, 11.44, 19.7], [0.0, 14.04, 19.7], [0.01, 13.01, 21.48], [1.8, 11.99, 21.47], [1.8, 14.61, 21.58], [1.81, 10.18, 23.37], [0.01, 11.35, 23.28], [0.0, 13.95, 23.37], [0.02, 12.62, 24.94], [1.82, 11.55, 25.07], [1.8, 14.06, 25.23], [1.84, 5.7, 50.61], [3.57, 7.65, 50.46], [1.86, 5.7, 48.57], [1.62, 3.75, 48.6], [3.57, 3.75, 46.68], [1.82, 5.7, 46.51], [0.0, 3.75, 44.22], [1.8, 5.7, 44.05], [0.0, 3.75, 42.17], [0.0, 5.7, 42.16], [1.8, 5.7, 40.28], [0.0, 3.75, 40.11], [1.8, 5.7, 37.82], [0.0, 7.65, 37.64], [1.8, 5.7, 35.76], [1.8, 3.75, 35.76], [0.0, 3.75, 33.88], [1.8, 5.7, 33.7], [0.0, 7.64, 31.19], [1.78, 5.75, 31.08], [0.0, 7.64, 29.09], [3.25, 5.66, 28.94], [1.62, 5.31, 27.14], [3.6, 7.66, 27.02], [1.84, 1.8, 50.61], [3.57, 3.75, 50.46], [1.86, 1.8, 48.57], [1.62, 15.45, 48.6], [3.57, 15.45, 46.68], [1.82, 1.8, 46.51], [0.0, 15.45, 44.22], [1.8, 1.8, 44.05], [0.0, 15.45, 42.17], [0.0, 1.8, 42.16], [1.8, 1.8, 40.28], [0.0, 15.45, 40.11], [1.8, 1.8, 37.82], [0.0, 3.75, 37.64], [1.8, 1.8, 35.76], [1.8, 15.45, 35.76], [0.0, 15.45, 33.88], [1.8, 1.8, 33.7], [3.58, 3.92, 31.33], [1.95, 1.83, 31.33], [3.57, 3.71, 29.28], [0.25, 1.8, 29.67], [1.82, 1.56, 27.68], [3.57, 3.32, 27.17], [1.84, 13.5, 50.61], [3.57, 15.45, 50.46], [1.86, 13.5, 48.57], [1.62, 11.55, 48.6], [3.57, 11.55, 46.68], [1.82, 13.5, 46.51], [0.0, 11.55, 44.22], [1.8, 13.5, 44.05], [0.0, 11.55, 42.17], [0.0, 13.5, 42.16], [1.8, 13.5, 40.28], [0.0, 11.55, 40.11], [1.8, 13.5, 37.82], [0.0, 15.45, 37.64], [1.8, 13.5, 35.76], [1.8, 11.55, 35.76], [0.0, 11.55, 33.88], [1.8, 13.5, 33.7], [3.59, 15.44, 31.57], [1.64, 13.47, 31.33], [0.0, 15.45, 29.55], [3.32, 13.5, 29.64], [1.78, 13.74, 27.64], [0.0, 15.45, 27.57], [1.84, 9.6, 50.61], [3.57, 11.55, 50.46], [1.86, 9.6, 48.57], [1.62, 7.65, 48.6], [3.57, 7.65, 46.68], [1.82, 9.6, 46.51], [0.0, 7.65, 44.22], [1.8, 9.6, 44.05], [0.0, 7.65, 42.17], [0.0, 9.6, 42.16], [1.8, 9.6, 40.28], [0.0, 7.65, 40.11], [1.8, 9.6, 37.82], [0.0, 11.55, 37.64], [1.8, 9.6, 35.76], [1.8, 7.65, 35.76], [0.0, 7.65, 33.88], [1.8, 9.6, 33.7], [0.02, 11.38, 31.34], [1.83, 9.55, 31.09], [0.03, 11.59, 29.29], [0.36, 9.63, 28.98], [1.98, 9.94, 27.17], [0.03, 11.95, 27.18]], "largest_force_eV_per_A": 0.033}, "run_times": ["structure search with the learned potential PET-MAD and D3 (195 atoms): 287 s on 16 vCPUs (AMD EPYC).", "r²SCAN+rVV10 potentials and edges of a bulk crystal in our DFT code, 2 runs (6 atoms): 4 to 5 s each on 16 vCPUs (AMD EPYC).", "HSE06 band edges of a bulk crystal in our DFT code, 2 runs (6 atoms): 6 to 12 s each on 16 vCPUs (AMD EPYC).", "r²SCAN+rVV10 relaxation of a slab in our DFT code, 3 runs (96 to 195 atoms): 105 to 1,706 s each on 16 vCPUs (AMD EPYC).", "r²SCAN+rVV10 single point of a slab in our DFT code, 3 runs (96 to 195 atoms): 50 to 422 s each on 16 vCPUs (AMD EPYC)."]}